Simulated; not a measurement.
{"formula": "Fr2NaYF6", "space_group": "Fm-3m", "property": "orbital make-up of the electronic states", "method": {"name": "r²SCAN, with Löwdin's projections of the states", "program": "our DFT code", "known_error": "In our tests on 61 crystals, our DFT code and VASP agreed within 0.05 eV on a centre and 1 point on a share nine times in ten, but another choice of orbitals often changes a share by 10 to 60% of itself, and typically moves a centre by 0.1 eV, or by 0.3 for an early metal's d and 0.7 for a metal's p."}, "notes": ["Our DFT code projects the states on free atoms' orbitals, made orthogonal by Löwdin's method, and our own script averages over energy, so counts and shares are approximate.", "A shell's centre is the mean energy of the middle 80% of its filled states, over all its element's atoms, and its marks are the means around their 10% and 90% points. Its count includes its share of the bonds, so a formally empty shell has one too.", "What a shell has below the lowest energy that is counted, as in the 2s bands of N, O and F, is left out, so its count can be short.", "Energies are from the valence-band top, and states are counted down to −12 eV. A shell may have gaps between its marks, so its centre is a mean and needn't be a level. Weight in a distant band can pull a mark far out, and the centre too.", "The shares of the highest filled and the lowest empty state are means over any states that are degenerate with them. Those within 0.3 eV can differ, since a flatter band nearby can outweigh that state.", "The d shell of Y is wide enough to take in part of the neighbours' states, so its weight in the filled states can be too high.", "The values leave out spin–orbit coupling.", "The remaining notes are on the crystal's structure and ground state.", "Nearly all the compounds of Fr from which the hull is built are copies of like elements' compounds, so a missing competing phase is likelier than usual.", "The gap of a halide in r²SCAN is typically 25 to 35% too narrow, by our tests.", "With spin–orbit coupling a gap in r²SCAN is usually too narrow, so it needn't be nearer the real one than the gap without."], "caution": "Some of these results are doubtful; see the notes after them.", "structure": {"cell": {"a": 9.142}, "sites": [["Fr", "8c", 0.25, 0.25, 0.25], ["Na", "4a", 0, 0, 0], ["Y", "4b", 0.5, 0.5, 0.5], ["F", "24e", 0.2611, 0, 0]], "relaxed_in": "r²SCAN", "starting_structure": "a guess, made by putting other elements into another crystal's structure, with its cell estimated from like compounds, by learned potentials and a fit to DFT's volumes"}, "values": {"filled_shells": {"Y 4d": {"electrons_per_atom": 1.0, "centre_eV": -1.54, "lower_mark_eV": -3.5, "upper_mark_eV": -0.6}, "F 2p": {"electrons_per_atom": 5.7, "centre_eV": -0.65, "lower_mark_eV": -1.8, "upper_mark_eV": -0.1}}, "shares_within_0.3_eV_of_the_valence_band_top_percent": {"F 2p": 91, "the rest": 9}, "shares_within_0.3_eV_of_the_conduction_band_bottom_percent": {"F 2p": 1, "the rest": 99}, "shares_of_the_highest_filled_state_percent": {"F 2p": 87, "the rest": 13}, "shares_of_the_lowest_empty_state_percent": {"the rest": 100}}, "ground_state": {"method": "r²SCAN", "program": "our DFT code", "energy_above_hull_meV_per_atom": 0, "magnetic_order": "none"}, "notes_on_the_results": {"notes": ["The rest of the states lies in shells that aren't named, such as most elements' outer s, or in no orbital, as between the atoms. At the conduction-band bottom it is so large that the named shells are a poor description. Most metals' empty p shells aren't projected on, so their neighbours' counts and shares take in part of that weight."]}, "run_times": {"this_property": ["Our DFT code, r²SCAN single point with density of states (10 atoms, 5×5×5 k-mesh, 11×11×11 k-mesh for the density of states): 9 s on 16 vCPUs (Intel Xeon)."]}}